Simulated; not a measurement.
{"series": "Adsorption of SiH(NMe2)3 on β-Ga₂O₃(010)", "what_changes": "how the surface is ended", "about": "These values are gathered from the members' own records, and the series may have further members that aren't given here. A pair of members is compared in the methods that have both. The methods disagree on it if two put it in opposite orders, each by more than any stated margin, and it's otherwise too close to tell if one is within that margin. Signs are counted likewise. A percentage is null where the mean size is within the margin. Agreement between methods doesn't show that they're right.", "quantities": [{"quantity": "adsorption energy, in eV", "methods_and_checks": ["Plane-wave PAW DFT, with one adsorbate in a periodic slab's cell. A learned potential proposed the poses, r²SCAN+rVV10 relaxed the best, and the other functionals took its lowest structure, which they relaxed again on metals and left as it was elsewhere, so another form may be lower in them. Each value is for the lowest structure found in which the adsorbate stays whole, counted from the clean slab and the free adsorbate, and is negative for binding. A member that reacted in every start, or in effect in its lowest structure, is missing. Reactions weren't searched for and no barrier was calculated, so a member with no remark on a lower product may be only metastable too. Members can also differ in their cell, as each one's coverage shows, and unlike surfaces in their slab's thickness and in how fully they're ended."], "members": [{"member": "bare β-Ga₂O₃(010)", "note": "0.7 per nm²; N bonded to the surface's Ga at 1.95 Å; counted from a metastable form of the clean slab; the search also met a lower product of a reaction, at -3.91 eV in r²SCAN+rVV10; its class is unchecked against measurements", "r²SCAN+rVV10": -3.38, "rev-vdW-DF2": -2.81, "RPBE-D3": -2.54, "HSE06-D3": -3.36, "ωB97M-V": -3.44}, {"member": "fluorinated β-Ga₂O₃(010), with 2.9 terminal F and 8.7 bridging F per nm²", "note": "0.7 per nm²; N bonded to the surface's Ga at 2.00 Å; counted from a metastable form of the clean slab; its class is unchecked against measurements", "r²SCAN+rVV10": -2.97, "rev-vdW-DF2": -2.52, "RPBE-D3": -2.2, "HSE06-D3": -2.75, "ωB97M-V": -2.98}, {"member": "hydroxylated β-Ga₂O₃(010), with 5.8 terminal OH and 5.8 bridging OH per nm²", "note": "0.7 per nm²; hydrogen-bonded; counted from a metastable form of the clean slab; its class is unchecked against measurements", "r²SCAN+rVV10": -0.99, "rev-vdW-DF2": -0.86, "RPBE-D3": -0.9, "HSE06-D3": -0.97, "ωB97M-V": -0.97}], "agreement": {"margin": 0.05, "all methods": {"on_each_member's_sign": {"agree": 3, "disagree": 0}, "on_each_pair's_order": {"agree": 3, "disagree": 0}}, "rev-vdW-DF2 against r²SCAN+rVV10": {"on_each_member's_sign": {"agree": 3, "disagree": 0}, "on_each_pair's_order": {"agree": 3, "disagree": 0}, "mean_difference": 0.383, "mean_absolute_difference_as_percent_of_the_mean_size": 15.7, "mean_absolute_difference_in_changes_between_members_as_percent_of_their_mean_size": 18.4}, "RPBE-D3 against r²SCAN+rVV10": {"on_each_member's_sign": {"agree": 3, "disagree": 0}, "on_each_pair's_order": {"agree": 3, "disagree": 0}, "mean_difference": 0.567, "mean_absolute_difference_as_percent_of_the_mean_size": 23.2, "mean_absolute_difference_in_changes_between_members_as_percent_of_their_mean_size": 31.4}, "HSE06-D3 against r²SCAN+rVV10": {"on_each_member's_sign": {"agree": 3, "disagree": 0}, "on_each_pair's_order": {"agree": 3, "disagree": 0}, "mean_difference": 0.0867, "mean_absolute_difference_as_percent_of_the_mean_size": 3.5, "mean_absolute_difference_in_changes_between_members_as_percent_of_their_mean_size": 8.4}, "ωB97M-V against r²SCAN+rVV10": {"on_each_member's_sign": {"agree": 3, "disagree": 0}, "on_each_pair's_order": {"agree": 3, "disagree": 0}, "mean_difference": -0.0167, "mean_absolute_difference_as_percent_of_the_mean_size": 1.2, "mean_absolute_difference_in_changes_between_members_as_percent_of_their_mean_size": 3.3}}}]}